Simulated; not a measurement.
{"material": "P-6m2 InSe(0001) on Fm-3m CaS(100)", "family": "junctions of semiconductors and insulators", "design": {"substrate": "CaS", "film": "InSe P-6m2", "fit": 1}, "method": "One abrupt interface between two stoichiometric slabs in vacuum, at 0 K, with the film strained to the substrate. Indices are on the axes of each space group's standard setting. Each crystal was relaxed beforehand in r²SCAN+rVV10 in VASP. The learned potential PET-MAD ranked its faces and endings, and with D3 chose the arrangement, and but for magnetic metals and some other magnets set the film's thinning and inner displacements and each slab's far face, which DFT holds as they are. r²SCAN+rVV10 in our DFT code (PAW, 480 eV, dipole correction) relaxed up to 6 Å on each side of the interface, and the same atoms of each slab alone, for up to three pairs of endings. The values are those of the pair with the highest work of separation less the cost of its two cuts, which is the potential's less what the bare slabs gain in DFT. Band edges are those of the unstrained bulk crystals in HSE06, plus any spin–orbit shift from r²SCAN in VASP, lined up by the atoms' potentials in each slab's middle, and followed to the interface along any field there.", "check_against_measurements": {"summary": "The valence offsets were compared with published measurements on 103 pairs, whatever face was measured, and the conduction offsets on 40, many of them derived from measured gaps. They were 0.91 and 0.93 eV off (root mean square). Half of the valence offsets were within 0.38 eV, but 19 missed by over 1 eV, and the worst by 3.9 eV. Sorted afterwards, those with a face that is said to be made neutral by a partly filled plane, or with a warning of a field, did no better than predicting no change, and those with a gap of over 6 eV were about 1.2 eV off. The work and the dipole are unchecked. About a fifth of the library was added after this comparison: most of its magnets, ordered alloys and semimetals, every crystal of over 24 atoms, and those with Pr, Nd or a noble gas.", "properties": {"valence offset": {"bar": "missed, with a mean error in a change of 0.92 eV, against a bar of 0.35 and 1.76 for predicting no change", "least_change_taken_as_resolved": "0.95 eV"}, "conduction offset": {"bar": "missed, with a mean error in a change of 0.70 eV, against a bar of 0.35 and 1.42 for predicting no change", "least_change_taken_as_resolved": "0.95 eV"}}}, "known_limit": "Our DFT code often warns that a k-mesh, which is shifted off Γ, lacks the crystal's symmetry. For 107 bulk crystals with that warning, the HSE06 gaps were within 0.1 eV of VASP's. Its effect on the slabs is untested.", "warnings": ["Nothing tests how far the two crystals would react in time, or whether this interface could be grown. Other faces, endings or oxygen contents can give very different values."], "substrate": {"formula": "CaS", "space_group": "Fm-3m", "lattice_lengths_A": [5.684, 5.684, 5.684], "face": "(100)", "cells_in_the_ending": 1, "outer_planes_before_relaxing": "CaS, CaS at 2.8 Å", "on_the_relaxed_bare_face": "each element's outermost atom lies at a depth of 0.0 Å for S and 0.1 Å for Ca", "hse06_gap_eV": 3.4, "r2scan_rvv10_gap_without_spin_orbit_coupling_eV": 2.75, "spin_orbit_coupling_included": false, "bare_ionisation_energy_eV": 5.33, "bare_electron_affinity_eV": 1.94}, "film": {"formula": "InSe", "space_group": "P-6m2", "lattice_lengths_A": [4.026, 4.026, 16.891], "face": "(0001)", "cells_in_the_ending": 1, "outer_planes_before_relaxing": "Se, In at 1.3 Å", "on_the_relaxed_bare_face": "each element's outermost atom lies at a depth of 0.0 Å for Se and 1.3 Å for In", "note": "The lattice lengths are the unstrained crystal's, and the bare levels the strained film's.", "hse06_gap_eV": 1.1, "r2scan_rvv10_gap_without_spin_orbit_coupling_eV": 0.79, "spin_orbit_coupling_included": true, "bare_ionisation_energy_eV": 5.63, "bare_electron_affinity_eV": 4.53}, "fit": "6 cells of InSe(0001) on 5 of CaS(100), with [1-210] along [011], in 80.8 Å² and 166 atoms; the film is strained by −0.2% and −3.9% in the plane and +1.6% along its normal", "values": {"valence_offset_eV": -0.12, "conduction_offset_eV": -2.41, "work_of_separation_J_per_m2": 0.27, "shortest_distance_across_A": 3.44, "interface_dipole_eV": 0.18, "alignment": "between types I and II, as the two valence edges are nearly level"}, "standard_errors": {}, "definitions": {"valence_offset_eV": "The film's valence edge less the substrate's.", "conduction_offset_eV": "The film's conduction edge less the substrate's.", "work_of_separation_J_per_m2": "The energy to part the interface into two relaxed slabs, with the film still strained.", "shortest_distance_across_A": "The shortest distance between an atom of the substrate and one of the film.", "interface_dipole_eV": "How far joining raises the film's levels against the substrate's, from where a common vacuum level puts them."}, "search": ["the learned potential PET-MAD, with D3's dispersion, relaxed 32 placings, and has a work of separation of 0.35 J/m² for this one", "CaS ends, before relaxing and in one cell of its face, in CaS, CaS at 2.8 Å", "InSe ends, before relaxing and in one cell of its face, in Se, In at 1.3 Å"], "other_endings": [], "bonding": "shortest distance across 3.44 Å (Se–Ca, the film's atom first); contacts within 1.17 times their covalent radii and 0.7 Å of both atoms' shortest: Se–Ca 1.2 per nm² at 3.44 Å", "structure": {"cell_A": [[4.019, 0.0, 0.0], [0.0, 20.096, 0.0], [0.0, 0.0, 64.8]], "symbols": "Ca S Ca S Ca S Ca S Ca S Ca S Ca S Ca S Ca S Ca S Ca S Ca S Ca S Ca S Ca S Ca S Ca S Ca S Ca S Ca S Ca S Ca S Ca S Ca S Ca S Ca S Ca S Ca S Ca S Ca S Ca S Ca S Ca S Ca S Ca S Se In In Se Se In In Se Se In In Se Se In In Se Se In In Se Se In In Se Se In In Se Se In In Se Se In In Se Se In In Se Se In In Se Se In In Se Se In In Se Se In In Se Se In In Se Se In In Se Se In In Se Se In In Se Se In In Se Se In In Se Se In In Se Se In In Se Se In In Se Se In In Se", "substrate_atoms": 70, "positions_from_the_learned_potential_A": [[0.0, 20.09, 6.73], [2.01, 2.01, 6.65], [2.01, 2.01, 9.49], [0.0, 20.1, 9.53], [0.0, 0.0, 12.35], [2.01, 2.01, 12.35], [2.01, 2.01, 15.19], [0.0, 0.0, 15.19], [0.0, 0.0, 18.03], [2.01, 2.01, 18.03], [2.01, 2.02, 20.89], [0.0, 0.01, 20.86], [0.01, 0.01, 23.68], [2.03, 2.03, 23.68], [0.0, 4.02, 6.73], [2.01, 6.03, 6.65], [2.01, 6.03, 9.49], [0.0, 4.02, 9.53], [0.0, 4.02, 12.35], [2.01, 6.03, 12.35], [2.01, 6.03, 15.19], [0.0, 4.02, 15.19], [0.0, 4.02, 18.03], [2.01, 6.03, 18.03], [2.01, 6.03, 20.89], [0.0, 4.03, 20.86], [4.01, 4.04, 23.69], [2.0, 6.04, 23.69], [0.0, 8.04, 6.73], [2.01, 10.05, 6.65], [2.01, 10.05, 9.49], [0.0, 8.04, 9.53], [0.0, 8.04, 12.35], [2.01, 10.05, 12.35], [2.01, 10.05, 15.19], [0.0, 8.04, 15.19], [0.0, 8.04, 18.03], [2.01, 10.05, 18.03], [2.01, 10.05, 20.9], [0.0, 8.04, 20.86], [0.02, 8.04, 23.69], [2.0, 10.04, 23.69], [0.0, 12.06, 6.73], [2.01, 14.07, 6.65], [2.01, 14.07, 9.49], [0.0, 12.06, 9.53], [0.0, 12.06, 12.35], [2.01, 14.07, 12.35], [2.01, 14.07, 15.19], [0.0, 12.06, 15.19], [0.0, 12.06, 18.03], [2.01, 14.07, 18.03], [2.01, 14.06, 20.9], [0.0, 12.06, 20.86], [4.01, 12.04, 23.69], [2.03, 14.06, 23.69], [0.0, 16.07, 6.73], [2.01, 18.08, 6.65], [2.01, 18.09, 9.49], [0.0, 16.08, 9.53], [0.0, 16.08, 12.35], [2.01, 18.09, 12.35], [2.01, 18.09, 15.19], [0.0, 16.08, 15.19], [0.0, 16.08, 18.03], [2.01, 18.09, 18.03], [2.01, 18.09, 20.89], [0.0, 16.08, 20.86], [0.01, 16.07, 23.68], [1.99, 18.09, 23.67], [2.93, 9.17, 58.15], [2.93, 6.9, 56.84], [2.92, 6.91, 54.05], [2.92, 9.17, 52.74], [0.91, 8.06, 49.57], [2.92, 9.14, 48.26], [2.92, 9.15, 45.47], [0.91, 8.07, 44.16], [2.92, 9.17, 40.99], [2.92, 6.9, 39.68], [2.92, 6.91, 36.89], [2.92, 9.17, 35.58], [0.91, 8.06, 32.42], [2.91, 9.14, 31.1], [2.9, 9.16, 28.29], [0.88, 8.05, 26.97], [0.92, 5.82, 58.15], [0.92, 3.55, 56.84], [0.91, 3.56, 54.05], [0.91, 5.82, 52.74], [2.92, 4.71, 49.57], [0.91, 5.79, 48.26], [0.91, 5.8, 45.47], [2.92, 4.72, 44.16], [0.91, 5.82, 40.99], [0.91, 3.55, 39.68], [0.91, 3.56, 36.89], [0.91, 5.82, 35.58], [2.92, 4.71, 32.42], [0.91, 5.79, 31.1], [0.93, 5.76, 28.29], [2.96, 4.65, 26.98], [2.93, 2.47, 58.15], [2.93, 0.2, 56.84], [2.92, 0.21, 54.05], [2.92, 2.47, 52.74], [0.91, 1.36, 49.57], [2.92, 2.44, 48.26], [2.92, 2.45, 45.47], [0.91, 1.37, 44.16], [2.92, 2.47, 40.99], [2.92, 0.2, 39.68], [2.92, 0.21, 36.89], [2.92, 2.47, 35.58], [0.91, 1.36, 32.42], [2.91, 2.44, 31.11], [2.9, 2.39, 28.32], [0.88, 1.3, 27.0], [0.92, 19.22, 58.15], [0.92, 16.95, 56.84], [0.91, 16.95, 54.05], [0.91, 19.22, 52.74], [2.92, 18.11, 49.57], [0.91, 19.19, 48.26], [0.91, 19.2, 45.47], [2.92, 18.11, 44.16], [0.91, 19.21, 40.99], [0.91, 16.95, 39.68], [0.91, 16.95, 36.89], [0.91, 19.22, 35.58], [2.92, 18.11, 32.42], [0.91, 19.19, 31.13], [0.94, 19.16, 28.37], [2.96, 18.1, 27.04], [2.93, 15.87, 58.15], [2.93, 13.6, 56.84], [2.92, 13.61, 54.05], [2.92, 15.87, 52.74], [0.91, 14.76, 49.57], [2.92, 15.84, 48.26], [2.92, 15.85, 45.47], [0.91, 14.77, 44.16], [2.92, 15.86, 40.99], [2.92, 13.6, 39.68], [2.92, 13.61, 36.89], [2.92, 15.87, 35.58], [0.91, 14.76, 32.42], [2.91, 15.84, 31.12], [2.9, 15.85, 28.36], [0.87, 14.8, 27.01], [0.92, 12.52, 58.15], [0.92, 10.25, 56.84], [0.91, 10.26, 54.05], [0.91, 12.52, 52.74], [2.92, 11.41, 49.57], [0.91, 12.49, 48.26], [0.91, 12.5, 45.47], [2.92, 11.42, 44.16], [0.91, 12.52, 40.99], [0.91, 10.25, 39.68], [0.91, 10.26, 36.89], [0.91, 12.52, 35.58], [2.92, 11.41, 32.42], [0.91, 12.49, 31.11], [0.93, 12.53, 28.32], [2.95, 11.45, 26.98]], "relaxed_positions_A": [[0.0, 20.09, 6.73], [2.01, 2.01, 6.65], [2.01, 2.01, 9.49], [0.0, 20.1, 9.53], [0.0, 0.0, 12.35], [2.01, 2.01, 12.35], [2.01, 2.01, 15.19], [0.0, 0.0, 15.19], [0.0, 0.0, 18.03], [2.01, 2.01, 18.03], [2.01, 2.02, 20.88], [-0.0, 0.0, 20.86], [0.0, 0.01, 23.65], [2.03, 2.03, 23.71], [0.0, 4.02, 6.73], [2.01, 6.03, 6.65], [2.01, 6.03, 9.49], [0.0, 4.02, 9.53], [0.0, 4.02, 12.35], [2.01, 6.03, 12.35], [2.01, 6.03, 15.19], [0.0, 4.02, 15.19], [0.0, 4.02, 18.03], [2.01, 6.03, 18.03], [2.01, 6.03, 20.88], [0.0, 4.03, 20.86], [4.01, 4.04, 23.66], [2.0, 6.04, 23.72], [0.0, 8.04, 6.73], [2.01, 10.05, 6.65], [2.01, 10.05, 9.49], [0.0, 8.04, 9.53], [0.0, 8.04, 12.35], [2.01, 10.05, 12.35], [2.01, 10.05, 15.19], [0.0, 8.04, 15.19], [0.0, 8.04, 18.03], [2.01, 10.05, 18.03], [2.01, 10.04, 20.88], [-0.0, 8.04, 20.86], [0.0, 8.04, 23.66], [2.0, 10.04, 23.72], [0.0, 12.06, 6.73], [2.01, 14.07, 6.65], [2.01, 14.07, 9.49], [0.0, 12.06, 9.53], [0.0, 12.06, 12.35], [2.01, 14.07, 12.35], [2.01, 14.07, 15.19], [0.0, 12.06, 15.19], [0.0, 12.06, 18.03], [2.01, 14.07, 18.03], [2.01, 14.06, 20.88], [0.0, 12.05, 20.86], [4.01, 12.04, 23.66], [2.03, 14.05, 23.71], [0.0, 16.07, 6.73], [2.01, 18.08, 6.65], [2.01, 18.09, 9.49], [0.0, 16.08, 9.53], [0.0, 16.08, 12.35], [2.01, 18.09, 12.35], [2.01, 18.09, 15.19], [0.0, 16.08, 15.19], [0.0, 16.08, 18.03], [2.01, 18.09, 18.03], [2.01, 18.09, 20.87], [-0.0, 16.07, 20.86], [0.0, 16.07, 23.65], [1.98, 18.09, 23.7], [2.94, 9.16, 58.15], [2.94, 6.89, 56.84], [2.92, 6.9, 54.05], [2.93, 9.17, 52.74], [0.91, 8.05, 49.58], [2.92, 9.14, 48.26], [2.92, 9.14, 45.48], [0.91, 8.06, 44.17], [2.92, 9.16, 41.0], [2.93, 6.89, 39.68], [2.92, 6.9, 36.9], [2.93, 9.17, 35.59], [0.91, 8.05, 32.42], [2.92, 9.14, 31.1], [2.92, 9.16, 28.29], [0.89, 8.05, 26.98], [0.93, 5.81, 58.15], [0.93, 3.55, 56.84], [0.92, 3.55, 54.05], [0.92, 5.82, 52.74], [2.92, 4.71, 49.58], [0.91, 5.79, 48.26], [0.91, 5.79, 45.48], [2.92, 4.71, 44.17], [0.92, 5.81, 41.0], [0.92, 3.54, 39.68], [0.92, 3.55, 36.9], [0.92, 5.82, 35.59], [2.92, 4.71, 32.42], [0.92, 5.78, 31.1], [0.93, 5.77, 28.3], [2.95, 4.66, 27.0], [2.94, 2.46, 58.15], [2.94, 0.2, 56.84], [2.92, 0.2, 54.05], [2.93, 2.47, 52.74], [0.91, 1.36, 49.58], [2.92, 2.44, 48.26], [2.92, 2.44, 45.48], [0.91, 1.36, 44.17], [2.92, 2.46, 41.0], [2.93, 0.19, 39.68], [2.92, 0.2, 36.9], [2.93, 2.47, 35.59], [0.91, 1.36, 32.42], [2.92, 2.43, 31.11], [2.91, 2.39, 28.33], [0.89, 1.31, 27.02], [0.93, 19.21, 58.15], [0.93, 16.94, 56.84], [0.92, 16.95, 54.05], [0.92, 19.21, 52.74], [2.92, 18.1, 49.58], [0.91, 19.19, 48.26], [0.91, 19.19, 45.48], [2.92, 18.11, 44.17], [0.92, 19.21, 41.0], [0.92, 16.94, 39.68], [0.92, 16.95, 36.9], [0.92, 19.21, 35.59], [2.92, 18.1, 32.42], [0.92, 19.18, 31.13], [0.93, 19.16, 28.37], [2.95, 18.11, 27.05], [2.94, 15.86, 58.15], [2.94, 13.59, 56.84], [2.92, 13.6, 54.05], [2.93, 15.86, 52.74], [0.91, 14.75, 49.58], [2.92, 15.84, 48.26], [2.92, 15.84, 45.48], [0.91, 14.76, 44.17], [2.92, 15.86, 41.0], [2.93, 13.59, 39.68], [2.92, 13.6, 36.9], [2.93, 15.86, 35.59], [0.91, 14.75, 32.42], [2.92, 15.84, 31.12], [2.91, 15.85, 28.36], [0.89, 14.8, 27.02], [0.93, 12.51, 58.15], [0.93, 10.24, 56.84], [0.92, 10.25, 54.05], [0.92, 12.51, 52.74], [2.92, 11.4, 49.58], [0.91, 12.49, 48.26], [0.91, 12.49, 45.48], [2.92, 11.41, 44.17], [0.92, 12.51, 41.0], [0.92, 10.24, 39.68], [0.92, 10.25, 36.9], [0.92, 12.51, 35.59], [2.92, 11.4, 32.42], [0.92, 12.49, 31.11], [0.93, 12.53, 28.33], [2.95, 11.45, 27.0]], "largest_force_eV_per_A": 0.016}, "run_times": ["structure search with the learned potential PET-MAD and D3 (166 atoms): 172 s on 16 vCPUs (AMD EPYC).", "r²SCAN+rVV10 potentials and edges of a bulk crystal in our DFT code, 2 runs (2 to 8 atoms): 4 to 7 s each on 16 vCPUs (AMD EPYC).", "HSE06 band edges of a bulk crystal in our DFT code, 2 runs (2 to 8 atoms): 10 s each on 16 vCPUs (AMD EPYC, Intel Xeon).", "r²SCAN+rVV10 relaxation of a slab in our DFT code, 3 runs (70 to 166 atoms): 44 to 927 s each on 16 vCPUs (AMD EPYC, Intel Xeon).", "r²SCAN+rVV10 single point of a slab in our DFT code (166 atoms): 379 s on 60 vCPUs (Intel Xeon).", "r²SCAN+rVV10 single point of a slab in our DFT code, 2 runs (70 to 96 atoms): 54 to 159 s each on 16 vCPUs (AMD EPYC)."]}